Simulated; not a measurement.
{"series": "Reactions with SnCl4 in the gas: exchange of ligands, by its Sn–Cl, at a precursor's F", "what_changes": "the precursor, which may be a fragment of one or the product of its earlier exchanges, and may never have been made", "about": "These values are gathered from the members' own records, and the series may have further members that aren't given here. A pair of members is compared in the methods that have both. The methods disagree on it if two put it in opposite orders, each by more than any stated margin, and it's otherwise too close to tell if one is within that margin. Signs are counted likewise. A percentage is null where the mean size is within the margin. Agreement between methods doesn't show that they're right.", "quantities": [{"quantity": "the reaction's enthalpy at 298 K, in kJ/mol", "methods_and_checks": ["Single points in def2-TZVPD in PySCF, on ωB97X-D3(BJ) structures (or in a few cases ωB97X-V's) that the learned potential OrbMol-v2 proposed, with harmonic thermal terms. Each is one reaction of free molecules in the gas, which was listed by rule, and the pair may react faster in another way. Against measurements on small molecules, ωB97M-V missed three of our five marks. Its reaction enthalpies are off by 7 kJ/mol on average (8%) in 27 cases with no transition metal, which passed, and by 20 (24%) in 14 with one, which missed. Its 16 rates of abstraction are off threefold on average, which passed. Its 12 other rates are off twentyfold, and their changes between like cases by 106%, which missed. The worst are its only two of transition metals: Ti(NMe2)4 with NH3 is ten million times too slow, for no known reason, and Fe(CO)4 with H2, which changes spin, 20,000 times too fast. Its 20 activation energies are off by 7 kJ/mol (42%), which missed. In that order CCSD(T), which lacks that Ti case, is off by 6%, 16%, elevenfold, eightfold and 21%. Four more cases have no calculated rate. Nearly all the rates are of silanes and germanes, and none is of Mo, W, Ru, Rh or Ir, nor of an exchange between centres, a silylation, an addition to an oxo or a transfer of O."], "members": [{"member": "AlF3 + SnCl4 → AlClF2 + SnCl3F", "ωB97M-V": 52.9, "PW6B95-D3(BJ)": 55.0, "PBE0-D3(BJ)": 54.4, "r²SCAN-D4": 49.9}, {"member": "GaF3 + SnCl4 → GaClF2 + SnCl3F", "note": "Its own record has doubts.", "ωB97M-V": -4.0, "PW6B95-D3(BJ)": -2.8, "PBE0-D3(BJ)": -2.0, "r²SCAN-D4": -6.2}, {"member": "HfF4 + SnCl4 → HfClF3 + SnCl3F", "note": "Its own record has doubts.", "ωB97M-V": 52.5, "PW6B95-D3(BJ)": 52.8, "PBE0-D3(BJ)": 53.8, "r²SCAN-D4": 49.5}, {"member": "InF3 + SnCl4 → InClF2 + SnCl3F", "note": "Its own record has doubts.", "ωB97M-V": -30.2, "PW6B95-D3(BJ)": -30.2, "PBE0-D3(BJ)": -28.9, "r²SCAN-D4": -31.5}, {"member": "TiF4 + SnCl4 → TiClF3 + SnCl3F", "ωB97M-V": 60.3, "PW6B95-D3(BJ)": 57.7, "PBE0-D3(BJ)": 60.3, "r²SCAN-D4": 54.4}], "agreement": {"margin": 4.0, "all methods": {"on_each_member's_sign": {"agree": 4, "disagree": 0, "too_close_to_tell": 1}, "on_each_pair's_order": {"agree": 8, "disagree": 0, "too_close_to_tell": 2}}, "PW6B95-D3(BJ) against ωB97M-V": {"on_each_member's_sign": {"agree": 4, "disagree": 0, "too_close_to_tell": 1}, "on_each_pair's_order": {"agree": 8, "disagree": 0, "too_close_to_tell": 2}, "mean_difference": 0.2, "mean_absolute_difference_as_percent_of_the_mean_size": 3.1, "mean_absolute_difference_in_changes_between_members_as_percent_of_their_mean_size": 4.5}, "PBE0-D3(BJ) against ωB97M-V": {"on_each_member's_sign": {"agree": 4, "disagree": 0, "too_close_to_tell": 1}, "on_each_pair's_order": {"agree": 9, "disagree": 0, "too_close_to_tell": 1}, "mean_difference": 1.22, "mean_absolute_difference_as_percent_of_the_mean_size": 3.1, "mean_absolute_difference_in_changes_between_members_as_percent_of_their_mean_size": 1.8}, "r²SCAN-D4 against ωB97M-V": {"on_each_member's_sign": {"agree": 4, "disagree": 0, "too_close_to_tell": 1}, "on_each_pair's_order": {"agree": 9, "disagree": 0, "too_close_to_tell": 1}, "mean_difference": -3.08, "mean_absolute_difference_as_percent_of_the_mean_size": 7.7, "mean_absolute_difference_in_changes_between_members_as_percent_of_their_mean_size": 4.2}}}, {"quantity": "the enthalpy of the fastest path's highest saddle over the free reactants at 298 K, in kJ/mol", "methods_and_checks": ["Single points in def2-TZVPD in PySCF, on ωB97X-D3(BJ) structures (or in a few cases ωB97X-V's) that the learned potential OrbMol-v2 proposed, with harmonic thermal terms. Each is one reaction of free molecules in the gas, which was listed by rule, and the pair may react faster in another way. Against measurements on small molecules, ωB97M-V missed three of our five marks. Its reaction enthalpies are off by 7 kJ/mol on average (8%) in 27 cases with no transition metal, which passed, and by 20 (24%) in 14 with one, which missed. Its 16 rates of abstraction are off threefold on average, which passed. Its 12 other rates are off twentyfold, and their changes between like cases by 106%, which missed. The worst are its only two of transition metals: Ti(NMe2)4 with NH3 is ten million times too slow, for no known reason, and Fe(CO)4 with H2, which changes spin, 20,000 times too fast. Its 20 activation energies are off by 7 kJ/mol (42%), which missed. In that order CCSD(T), which lacks that Ti case, is off by 6%, 16%, elevenfold, eightfold and 21%. Four more cases have no calculated rate. Nearly all the rates are of silanes and germanes, and none is of Mo, W, Ru, Rh or Ir, nor of an exchange between centres, a silylation, an addition to an oxo or a transfer of O."], "members": [{"member": "HfF4 + SnCl4 → HfClF3 + SnCl3F", "note": "Its own record has doubts.", "ωB97M-V": -12.5, "PW6B95-D3(BJ)": -10.0, "PBE0-D3(BJ)": -5.3, "r²SCAN-D4": -16.1}, {"member": "TiF4 + SnCl4 → TiClF3 + SnCl3F", "ωB97M-V": 27.6, "PW6B95-D3(BJ)": 27.3, "PBE0-D3(BJ)": 31.8, "r²SCAN-D4": 19.0}], "agreement": {"margin": 4.0, "all methods": {"on_each_member's_sign": {"agree": 2, "disagree": 0}, "on_each_pair's_order": {"agree": 1, "disagree": 0}}, "PW6B95-D3(BJ) against ωB97M-V": {"on_each_member's_sign": {"agree": 2, "disagree": 0}, "on_each_pair's_order": {"agree": 1, "disagree": 0}, "mean_difference": 1.1, "mean_absolute_difference_as_percent_of_the_mean_size": 7.0, "mean_absolute_difference_in_changes_between_members_as_percent_of_their_mean_size": 7.0}, "PBE0-D3(BJ) against ωB97M-V": {"on_each_member's_sign": {"agree": 2, "disagree": 0}, "on_each_pair's_order": {"agree": 1, "disagree": 0}, "mean_difference": 5.7, "mean_absolute_difference_as_percent_of_the_mean_size": 28.4, "mean_absolute_difference_in_changes_between_members_as_percent_of_their_mean_size": 7.5}, "r²SCAN-D4 against ωB97M-V": {"on_each_member's_sign": {"agree": 2, "disagree": 0}, "on_each_pair's_order": {"agree": 1, "disagree": 0}, "mean_difference": -6.1, "mean_absolute_difference_as_percent_of_the_mean_size": 30.4, "mean_absolute_difference_in_changes_between_members_as_percent_of_their_mean_size": 12.5}}}]}